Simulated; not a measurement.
{"formula": "EuMnOTe2", "space_group": "C2/m", "property": "magnetic ground state among collinear orders", "method": {"name": "r²SCAN", "program": "dft", "known_error": "On metals of V to Ni other than oxides and halides in our tests, it told rightly whether a magnet has a net moment or is an antiferromagnet in 82 of 96, made strong magnets' net moments 14% too large on average, and gave moments to 13 of 22 that have no magnetic order. Its competing phases and elements may have used any of our builds. Put on one zero, their energies agreed within 0.13 meV per atom in nine of ten, but about one magnetic run in fifty ended in another state."}, "notes": ["The moments are spins alone, and a site's is that within a sphere whose radius is about 0.4 of its atom's shortest bond.", "A label such as Mn1 counts that element's sites, in the structure's order.", "The values with spin–orbit coupling rest on a further run, with no atom moved and the spins started along c. All the others leave it out.", "The polarisation is averaged over about 0.1 eV.", "Moments that are too large can reverse the polarisation's sign, as they do in iron.", "Eu's filled 4f levels lie too high, and can add states of one spin at the Fermi level, so the polarisation may be far too large.", "r²SCAN puts Eu's filled 4f levels too high, which narrows the gap of a compound of divalent Eu or closes it, and its volume can be 5% too small.", "In our tests r²SCAN made most magnetic metals' net moments too large, a few by over half. A weak moment can be several times too large, and even a large one may not be real."], "caution": "Some of these results are doubtful; see the notes after them.", "structure": {"cell": {"a": 11.996, "b": 4.043, "c": 9.266, "beta": 91.83}, "sites": [["Eu", "4i", 0.2186, 0, 0.3403], ["Mn", "2a", 0, 0, 0], ["Mn", "2d", 0, 0.5, 0.5], ["O", "4i", 0.3445, 0, 0.5475], ["Te", "4i", 0.0553, 0, 0.707], ["Te", "4i", 0.3543, 0, 0.9569]], "relaxed_in": "r²SCAN", "starting_structure": "a guess, made by putting other elements into another crystal's structure, and relaxing or resizing it with learned potentials"}, "values": {"magnetic_order": "ferromagnetic", "kind_of_order_is_decided_in_this_method": true, "net_moment_μB_per_formula_unit": 10.15, "magnetisation_T": 1.05, "site_moments_μB": {"Eu": 6.45, "Mn1": 3.76, "Mn2": 3.27, "O": -0.04, "Te1": -0.13, "Te2": -0.16}, "spin_polarisation_at_fermi_level_percent": 93, "with_spin_orbit": {"sizes_of_spin_moments_μB": {"Eu": 6.42, "Mn": {"from": 3.28, "to": 3.77}, "Te": 0.14}, "net_spin_moment_μB_per_formula_unit": 10.16}, "without_it_on_the_same_k_points": {"sizes_of_spin_moments_μB": {"Eu": 6.45, "Mn": {"from": 3.27, "to": 3.76}, "Te": 0.14}, "net_spin_moment_μB_per_formula_unit": 10.15}, "list_of_orders": [{"order": "parallel spins", "energy_meV_per_magnetic_atom": 0}, {"order": "spins opposed in none of the Mn1–Mn1 pairs at 4.04 Å, none of the Mn1–Mn2 pairs at 5.05 Å, all of the Mn1–Mn1 pairs at 6.33 Å and none of the Eu–Mn2 pairs at 3.64 Å", "energy_meV_per_magnetic_atom": 25}, {"order": "spins opposed in none of the Mn1–Mn1 pairs at 4.04 Å, none of the Mn1–Mn2 pairs at 5.05 Å, all of the Mn1–Mn1 pairs at 6.33 Å and all of the Eu–Mn2 pairs at 3.64 Å", "energy_meV_per_magnetic_atom": 27}, {"order": "Eu opposed to Mn (spins opposed in none of the Mn1–Mn1 pairs at 4.04 Å, none of the Mn1–Mn2 pairs at 5.05 Å, none of the Mn1–Mn1 pairs at 6.33 Å and all of the Eu–Mn2 pairs at 3.64 Å)", "energy_meV_per_magnetic_atom": 33}, {"order": "spins opposed in all of the Mn1–Mn1 pairs at 4.04 Å, half of the Mn1–Mn2 pairs at 5.05 Å, half of the Mn1–Mn1 pairs at 6.33 Å and none of the Eu–Mn2 pairs at 3.64 Å", "energy_meV_per_magnetic_atom": 53}]}, "ground_state": {"method": "r²SCAN", "program": "dft", "energy_above_hull_meV_per_atom": 11}, "notes_on_the_results": {"notes": ["By their coarse meshes of k-points, the list's energies can be several meV off.", "This is the lowest state found from 13 collinear starts. The list's distances and energies, per Eu or Mn atom, are from rougher runs with fewer k-points, on the structure relaxed from parallel spins. With the two compared states relaxed and with the full k-points, the best other state lies 20 meV per Eu or Mn atom higher. The list leaves out further states, from +47 up.", "Spin–orbit coupling takes the ground state's density of states at the Fermi level from 0.87 to 1.09 per eV per atom. So large a change may come from a sharp peak, and is then unreliable."]}}